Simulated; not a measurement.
{"material": "Fm-3m BaSe(100) on F-43m GaAs(110)", "family": "junctions of semiconductors and insulators", "design": {"substrate": "GaAs", "film": "BaSe", "fit": 1}, "method": "One abrupt interface between two stoichiometric slabs in vacuum, at 0 K, with the film strained to the substrate. Indices are on the axes of each space group's standard setting. Each crystal was relaxed beforehand in r²SCAN+rVV10 in VASP. The learned potential PET-MAD ranked its faces and endings, and with D3 chose the arrangement, and but for magnetic metals and some other magnets set the film's thinning and inner displacements and each slab's far face, which DFT holds as they are. r²SCAN+rVV10 in our DFT code (PAW, 480 eV, dipole correction) relaxed up to 6 Å on each side of the interface, and the same atoms of each slab alone, for up to three pairs of endings. The values are those of the pair with the highest work of separation less the cost of its two cuts, which is the potential's less what the bare slabs gain in DFT. Band edges are those of the unstrained bulk crystals in HSE06, plus any spin–orbit shift from r²SCAN in VASP, lined up by the atoms' potentials in each slab's middle, and followed to the interface along any field there.", "check_against_measurements": {"summary": "The valence offsets were compared with published measurements on 103 pairs, whatever face was measured, and the conduction offsets on 40, many of them derived from measured gaps. They were 0.91 and 0.93 eV off (root mean square). Half of the valence offsets were within 0.38 eV, but 19 missed by over 1 eV, and the worst by 3.9 eV. Sorted afterwards, those with a face that is said to be made neutral by a partly filled plane, or with a warning of a field, did no better than predicting no change, and those with a gap of over 6 eV were about 1.2 eV off. The work and the dipole are unchecked. About a fifth of the library was added after this comparison: most of its magnets, ordered alloys and semimetals, every crystal of over 24 atoms, and those with Pr, Nd or a noble gas.", "properties": {"valence offset": {"bar": "missed, with a mean error in a change of 0.92 eV, against a bar of 0.35 and 1.76 for predicting no change", "least_change_taken_as_resolved": "0.95 eV"}, "conduction offset": {"bar": "missed, with a mean error in a change of 0.70 eV, against a bar of 0.35 and 1.42 for predicting no change", "least_change_taken_as_resolved": "0.95 eV"}}}, "known_limit": "Our DFT code often warns that a k-mesh, which is shifted off Γ, lacks the crystal's symmetry. For 107 bulk crystals with that warning, the HSE06 gaps were within 0.1 eV of VASP's. Its effect on the slabs is untested.", "warnings": ["Nothing tests how far the two crystals would react in time, or whether this interface could be grown. Other faces, endings or oxygen contents can give very different values."], "substrate": {"formula": "GaAs", "space_group": "F-43m", "lattice_lengths_A": [5.65, 5.65, 5.65], "face": "(110)", "cells_in_the_ending": 1, "outer_planes_before_relaxing": "GaAs, GaAs at 2.0 Å", "on_the_relaxed_bare_face": "each element's outermost atom lies at a depth of 0.0 Å for As and 0.7 Å for Ga", "hse06_gap_eV": 1.31, "r2scan_rvv10_gap_without_spin_orbit_coupling_eV": 1.02, "spin_orbit_coupling_included": true, "bare_ionisation_energy_eV": 5.17, "bare_electron_affinity_eV": 3.86}, "film": {"formula": "BaSe", "space_group": "Fm-3m", "lattice_lengths_A": [6.609, 6.609, 6.609], "face": "(100)", "cells_in_the_ending": 1, "outer_planes_before_relaxing": "BaSe, BaSe at 3.3 Å", "on_the_relaxed_bare_face": "each element's outermost atom lies at a depth of 0.0 Å for Se and 0.0 Å for Ba", "note": "The lattice lengths are the unstrained crystal's, and the bare levels the strained film's.", "hse06_gap_eV": 2.67, "r2scan_rvv10_gap_without_spin_orbit_coupling_eV": 2.31, "spin_orbit_coupling_included": true, "bare_ionisation_energy_eV": 4.85, "bare_electron_affinity_eV": 2.18}, "fit": "6 cells of BaSe(100) on 6 of GaAs(110), with [011] along [1-1-1], in 135.4 Å² and 216 atoms; the film is strained by +4.7% and −1.3% in the plane and −0.4% along its normal", "values": {"valence_offset_eV": -0.76, "conduction_offset_eV": 0.61, "work_of_separation_J_per_m2": 0.34, "shortest_distance_across_A": 2.51, "interface_dipole_eV": -1.08, "alignment": "straddling (type I), with the lower conduction edge in GaAs and the higher valence edge in GaAs"}, "standard_errors": {}, "definitions": {"valence_offset_eV": "The film's valence edge less the substrate's.", "conduction_offset_eV": "The film's conduction edge less the substrate's.", "work_of_separation_J_per_m2": "The energy to part the interface into two relaxed slabs, with the film still strained.", "shortest_distance_across_A": "The shortest distance between an atom of the substrate and one of the film.", "interface_dipole_eV": "How far joining raises the film's levels against the substrate's, from where a common vacuum level puts them."}, "search": ["the learned potential PET-MAD, with D3's dispersion, relaxed 32 placings, and has a work of separation of 0.33 J/m² for this one", "GaAs ends, before relaxing and in one cell of its face, in GaAs, GaAs at 2.0 Å", "BaSe ends, before relaxing and in one cell of its face, in BaSe, BaSe at 3.3 Å"], "other_endings": [], "bonding": "shortest distance across 2.51 Å (Se–Ga, the film's atom first); contacts within 1.17 times their covalent radii and 0.7 Å of both atoms' shortest: Se–Ga 0.7 per nm² at 2.51 Å, Ba–As 3.7 per nm² at 3.37–3.72 Å, Ba–Ga 0.7 per nm² at 3.90 Å", "structure": {"cell_A": [[7.99, 5.65, 0.0], [-7.99, 11.299, 0.0], [0.0, 0.0, 56.0]], "symbols": "Ga As Ga As Ga As Ga As Ga As Ga As Ga As Ga As Ga As Ga As Ga As Ga As Ga As Ga As Ga As Ga As Ga As Ga As Ga As Ga As Ga As Ga As Ga As Ga As Ga As Ga As Ga As Ga As Ga As Ga As Ga As Ga As Ga As Ga As Ga As Ga As Ga As Ga As Ga As Ga As Ga As Ga As Ga As Ga As Ga As Ga As Ga As Ga As Ga As Ga As Ga As Ga As Ga As Ga As Ga As Ga As Ga As Ga As Ga As Ga As Ga As Ga As Ga As Ga As Ga As Ga As Ga As Ga As Ga As Ga As Ga As Ga As Ba Se Ba Se Ba Se Ba Se Ba Se Ba Se Ba Se Ba Se Ba Se Ba Se Ba Se Ba Se Ba Se Ba Se Ba Se Ba Se Ba Se Ba Se Ba Se Ba Se Ba Se Ba Se Ba Se Ba Se Ba Se Ba Se Ba Se Ba Se Ba Se Ba Se Ba Se Ba Se Ba Se Ba Se Ba Se Ba Se", "substrate_atoms": 144, "positions_from_the_learned_potential_A": [[-2.0, 8.07, 7.71], [-4.0, 6.88, 7.04], [-4.0, 5.66, 9.19], [-2.0, 9.9, 9.29], [-2.0, 8.46, 11.29], [-4.0, 7.04, 11.26], [-3.99, 5.65, 13.27], [-2.0, 9.89, 13.27], [-2.0, 8.47, 15.27], [-3.99, 7.06, 15.27], [-3.99, 5.65, 17.27], [-2.0, 9.89, 17.27], [-2.0, 8.47, 19.26], [-3.99, 7.06, 19.26], [-3.99, 5.65, 21.26], [-2.0, 9.89, 21.26], [-2.0, 8.47, 23.26], [-3.99, 7.06, 23.26], [-4.0, 5.69, 25.33], [-2.0, 9.85, 25.29], [-2.05, 8.45, 27.34], [-4.01, 7.0, 27.45], [3.95, 11.08, 29.46], [-2.04, 9.79, 29.44], [-2.0, 13.72, 7.71], [-4.0, 12.53, 7.04], [-4.0, 11.31, 9.19], [5.99, 4.25, 9.29], [-2.0, 14.11, 11.29], [-4.0, 12.69, 11.26], [-3.99, 11.3, 13.27], [5.99, 4.24, 13.27], [-2.0, 14.12, 15.27], [-3.99, 12.71, 15.27], [-3.99, 11.3, 17.27], [5.99, 4.24, 17.27], [-2.0, 14.12, 19.26], [-3.99, 12.71, 19.26], [-3.99, 11.3, 21.26], [5.99, 4.24, 21.26], [-2.0, 14.12, 23.26], [-3.99, 12.71, 23.26], [-3.99, 11.27, 25.21], [-1.99, 15.53, 25.26], [-1.98, 14.1, 27.26], [-4.01, 12.77, 27.16], [-4.0, 10.99, 28.74], [-1.98, 15.35, 29.39], [1.99, 2.42, 7.71], [-0.01, 1.23, 7.04], [-0.0, 0.01, 9.19], [1.99, 4.25, 9.29], [2.0, 2.81, 11.29], [-0.0, 1.39, 11.26], [0.0, 0.0, 13.27], [2.0, 4.24, 13.27], [2.0, 2.82, 15.27], [-0.0, 1.41, 15.27], [0.0, 0.0, 17.27], [2.0, 4.24, 17.27], [2.0, 2.82, 19.26], [0.0, 1.41, 19.26], [0.0, 0.0, 21.26], [2.0, 4.24, 21.26], [2.0, 2.82, 23.26], [-0.0, 1.41, 23.26], [0.01, 16.93, 25.23], [1.99, 4.25, 25.23], [1.98, 2.88, 27.25], [-0.01, 1.44, 27.22], [0.01, 16.59, 28.8], [1.98, 4.04, 29.43], [1.99, 8.07, 7.71], [-0.01, 6.88, 7.04], [-0.0, 5.66, 9.19], [1.99, 9.9, 9.29], [2.0, 8.46, 11.29], [-0.0, 7.04, 11.26], [0.0, 5.65, 13.27], [2.0, 9.89, 13.27], [2.0, 8.47, 15.27], [-0.0, 7.06, 15.27], [-0.0, 5.65, 17.27], [2.0, 9.89, 17.27], [2.0, 8.47, 19.26], [0.0, 7.06, 19.26], [0.0, 5.65, 21.26], [2.0, 9.89, 21.26], [2.0, 8.47, 23.26], [-0.0, 7.06, 23.26], [-0.02, 5.64, 25.22], [2.01, 9.89, 25.26], [1.99, 8.51, 27.29], [-0.0, 7.09, 27.21], [-0.0, 5.27, 28.75], [1.94, 9.66, 29.44], [1.99, 13.72, 7.71], [-0.01, 12.53, 7.04], [-0.0, 11.31, 9.19], [-6.0, 9.9, 9.29], [2.0, 14.11, 11.29], [-0.0, 12.69, 11.26], [0.0, 11.3, 13.27], [-5.99, 9.89, 13.27], [2.0, 14.12, 15.27], [0.0, 12.71, 15.27], [-0.0, 11.3, 17.27], [-5.99, 9.89, 17.27], [2.0, 14.12, 19.26], [0.0, 12.71, 19.26], [-0.0, 11.3, 21.26], [-5.99, 9.89, 21.26], [2.0, 14.12, 23.26], [-0.0, 12.71, 23.26], [0.0, 11.28, 25.23], [-5.98, 9.86, 25.27], [-5.91, 8.51, 27.33], [0.04, 12.72, 27.24], [-0.02, 10.88, 28.77], [-5.96, 9.79, 29.47], [5.99, 8.07, 7.71], [3.99, 6.88, 7.04], [3.99, 5.66, 9.19], [-2.0, 4.25, 9.29], [5.99, 8.46, 11.29], [3.99, 7.04, 11.26], [3.99, 5.65, 13.27], [-2.0, 4.24, 13.27], [5.99, 8.47, 15.27], [3.99, 7.06, 15.27], [3.99, 5.65, 17.27], [-2.0, 4.24, 17.27], [5.99, 8.47, 19.26], [3.99, 7.06, 19.26], [3.99, 5.65, 21.26], [-2.0, 4.24, 21.26], [5.99, 8.47, 23.26], [3.99, 7.06, 23.26], [4.0, 5.66, 25.24], [-2.02, 4.23, 25.28], [-2.0, 2.87, 27.34], [3.99, 7.09, 27.26], [3.98, 5.23, 28.78], [-1.95, 4.07, 29.49], [-0.47, 8.67, 48.93], [-3.8, 9.14, 48.96], [-3.79, 9.14, 45.73], [-0.47, 8.67, 45.72], [-0.47, 8.67, 42.43], [-3.8, 9.14, 42.43], [-3.8, 9.14, 39.14], [-0.47, 8.67, 39.14], [-0.47, 8.66, 35.82], [-3.8, 9.1, 35.82], [-3.79, 9.23, 32.42], [-0.44, 8.61, 32.68], [2.2, 4.9, 48.93], [-1.13, 5.37, 48.96], [-1.13, 5.38, 45.73], [2.19, 4.9, 45.72], [2.19, 4.9, 42.43], [-1.13, 5.38, 42.43], [-1.13, 5.38, 39.14], [2.19, 4.9, 39.14], [2.2, 4.92, 35.89], [-1.18, 5.36, 35.85], [-1.03, 5.33, 32.57], [2.23, 4.98, 32.76], [-3.13, 12.43, 48.93], [1.53, 1.61, 48.96], [1.53, 1.61, 45.73], [-3.13, 12.44, 45.72], [-3.13, 12.44, 42.43], [1.53, 1.61, 42.43], [1.53, 1.61, 39.14], [-3.13, 12.44, 39.14], [-3.15, 12.42, 35.8], [1.54, 1.63, 35.84], [1.51, 1.64, 32.52], [-3.17, 12.43, 32.56], [3.53, 11.49, 48.93], [0.2, 11.97, 48.96], [0.2, 11.97, 45.73], [3.53, 11.5, 45.72], [3.53, 11.5, 42.43], [0.2, 11.97, 42.43], [0.2, 11.97, 39.14], [3.53, 11.5, 39.14], [3.54, 11.51, 35.83], [0.23, 11.95, 35.79], [0.1, 11.97, 32.5], [3.66, 11.65, 31.95], [6.19, 7.73, 48.93], [2.86, 8.2, 48.96], [2.86, 8.2, 45.73], [6.19, 7.73, 45.72], [6.19, 7.73, 42.43], [2.86, 8.2, 42.43], [2.86, 8.2, 39.14], [6.19, 7.73, 39.14], [6.19, 7.71, 35.84], [2.88, 8.27, 35.83], [2.82, 8.14, 32.5], [6.19, 7.64, 32.67], [0.86, 15.26, 48.93], [5.53, 4.43, 48.96], [5.53, 4.44, 45.73], [0.86, 15.26, 45.72], [0.86, 15.26, 42.43], [5.52, 4.43, 42.43], [5.52, 4.43, 39.14], [0.86, 15.26, 39.14], [0.87, 15.27, 35.86], [5.51, 4.4, 35.93], [5.54, 4.43, 32.69], [0.8, 15.23, 32.75]], "relaxed_positions_A": [[-2.0, 8.07, 7.71], [-4.0, 6.88, 7.04], [-4.0, 5.66, 9.19], [-2.0, 9.9, 9.29], [-2.0, 8.46, 11.29], [-4.0, 7.04, 11.26], [-3.99, 5.65, 13.27], [-2.0, 9.89, 13.27], [-2.0, 8.47, 15.27], [-3.99, 7.06, 15.27], [-3.99, 5.65, 17.27], [-2.0, 9.89, 17.27], [-2.0, 8.47, 19.26], [-3.99, 7.06, 19.26], [-3.99, 5.65, 21.26], [-2.0, 9.89, 21.26], [-2.0, 8.47, 23.26], [-3.99, 7.06, 23.26], [-4.0, 5.68, 25.32], [-2.0, 9.85, 25.29], [-2.05, 8.45, 27.34], [-4.01, 6.98, 27.43], [3.95, 11.09, 29.47], [-2.03, 9.75, 29.44], [-2.0, 13.72, 7.71], [-4.0, 12.53, 7.04], [-4.0, 11.31, 9.19], [5.99, 4.25, 9.29], [-2.0, 14.11, 11.29], [-4.0, 12.69, 11.26], [-3.99, 11.3, 13.27], [5.99, 4.24, 13.27], [-2.0, 14.12, 15.27], [-3.99, 12.71, 15.27], [-3.99, 11.3, 17.27], [5.99, 4.24, 17.27], [-2.0, 14.12, 19.26], [-3.99, 12.71, 19.26], [-3.99, 11.3, 21.26], [5.99, 4.24, 21.26], [-2.0, 14.12, 23.26], [-3.99, 12.71, 23.26], [-3.99, 11.27, 25.22], [-1.99, 15.52, 25.26], [-1.98, 14.1, 27.27], [-4.01, 12.76, 27.17], [-3.99, 10.99, 28.77], [-1.98, 15.35, 29.39], [1.99, 2.42, 7.71], [-0.01, 1.23, 7.04], [-0.0, 0.01, 9.19], [1.99, 4.25, 9.29], [2.0, 2.81, 11.29], [-0.0, 1.39, 11.26], [0.0, 0.0, 13.27], [2.0, 4.24, 13.27], [2.0, 2.82, 15.27], [0.0, 1.41, 15.27], [0.0, 0.0, 17.27], [2.0, 4.24, 17.27], [2.0, 2.82, 19.26], [0.0, 1.41, 19.26], [0.0, 0.0, 21.26], [2.0, 4.24, 21.26], [2.0, 2.82, 23.26], [0.0, 1.41, 23.26], [0.01, 16.93, 25.23], [1.99, 4.24, 25.24], [1.98, 2.87, 27.26], [-0.01, 1.43, 27.22], [0.02, 16.58, 28.83], [1.98, 4.02, 29.43], [1.99, 8.07, 7.71], [-0.01, 6.88, 7.04], [-0.0, 5.66, 9.19], [1.99, 9.9, 9.29], [2.0, 8.46, 11.29], [-0.0, 7.04, 11.26], [0.0, 5.65, 13.27], [2.0, 9.89, 13.27], [2.0, 8.47, 15.27], [0.0, 7.06, 15.27], [0.0, 5.65, 17.27], [2.0, 9.89, 17.27], [2.0, 8.47, 19.26], [0.0, 7.06, 19.26], [0.0, 5.65, 21.26], [2.0, 9.89, 21.26], [2.0, 8.47, 23.26], [0.0, 7.06, 23.26], [-0.03, 5.63, 25.23], [2.01, 9.88, 25.26], [1.98, 8.5, 27.29], [-0.01, 7.08, 27.2], [0.0, 5.24, 28.75], [1.95, 9.65, 29.43], [1.99, 13.72, 7.71], [-0.01, 12.53, 7.04], [-0.0, 11.31, 9.19], [-6.0, 9.9, 9.29], [2.0, 14.11, 11.29], [-0.0, 12.69, 11.26], [0.0, 11.3, 13.27], [-5.99, 9.89, 13.27], [2.0, 14.12, 15.27], [0.0, 12.71, 15.27], [0.0, 11.3, 17.27], [-5.99, 9.89, 17.27], [2.0, 14.12, 19.26], [0.0, 12.71, 19.26], [0.0, 11.3, 21.26], [-5.99, 9.89, 21.26], [2.0, 14.12, 23.26], [0.0, 12.71, 23.26], [0.0, 11.28, 25.24], [-5.99, 9.86, 25.27], [-5.91, 8.5, 27.34], [0.05, 12.73, 27.25], [-0.01, 10.86, 28.78], [-5.95, 9.76, 29.48], [5.99, 8.07, 7.71], [3.99, 6.88, 7.04], [3.99, 5.66, 9.19], [-2.0, 4.25, 9.29], [5.99, 8.46, 11.29], [3.99, 7.04, 11.26], [3.99, 5.65, 13.27], [-2.0, 4.24, 13.27], [5.99, 8.47, 15.27], [3.99, 7.06, 15.27], [3.99, 5.65, 17.27], [-2.0, 4.24, 17.27], [5.99, 8.47, 19.26], [3.99, 7.06, 19.26], [3.99, 5.65, 21.26], [-2.0, 4.24, 21.26], [5.99, 8.47, 23.26], [3.99, 7.06, 23.26], [4.0, 5.65, 25.24], [-2.02, 4.22, 25.28], [-2.0, 2.87, 27.35], [3.99, 7.08, 27.26], [3.97, 5.23, 28.79], [-1.97, 4.07, 29.47], [-0.46, 8.68, 48.93], [-3.79, 9.15, 48.95], [-3.79, 9.15, 45.72], [-0.47, 8.68, 45.72], [-0.47, 8.68, 42.42], [-3.8, 9.15, 42.42], [-3.8, 9.15, 39.13], [-0.47, 8.68, 39.13], [-0.47, 8.68, 35.84], [-3.8, 9.11, 35.79], [-3.78, 9.24, 32.46], [-0.44, 8.65, 32.67], [2.2, 4.91, 48.93], [-1.13, 5.38, 48.95], [-1.13, 5.38, 45.72], [2.2, 4.91, 45.72], [2.2, 4.91, 42.42], [-1.13, 5.38, 42.42], [-1.13, 5.38, 39.13], [2.2, 4.91, 39.13], [2.2, 4.93, 35.89], [-1.18, 5.37, 35.82], [-1.03, 5.36, 32.59], [2.23, 4.99, 32.72], [-3.13, 12.44, 48.93], [1.53, 1.61, 48.95], [1.54, 1.62, 45.72], [-3.13, 12.44, 45.72], [-3.13, 12.44, 42.42], [1.53, 1.62, 42.42], [1.53, 1.62, 39.13], [-3.13, 12.44, 39.13], [-3.14, 12.43, 35.82], [1.55, 1.64, 35.82], [1.51, 1.65, 32.55], [-3.18, 12.44, 32.51], [3.53, 11.5, 48.93], [0.2, 11.97, 48.95], [0.2, 11.97, 45.72], [3.53, 11.5, 45.72], [3.53, 11.5, 42.42], [0.2, 11.97, 42.42], [0.2, 11.97, 39.13], [3.53, 11.5, 39.13], [3.53, 11.52, 35.87], [0.23, 11.96, 35.76], [0.09, 11.98, 32.51], [3.66, 11.66, 31.89], [6.19, 7.73, 48.93], [2.86, 8.21, 48.95], [2.87, 8.21, 45.72], [6.19, 7.74, 45.72], [6.19, 7.74, 42.42], [2.86, 8.21, 42.42], [2.86, 8.21, 39.13], [6.19, 7.74, 39.13], [6.19, 7.72, 35.85], [2.88, 8.28, 35.8], [2.84, 8.16, 32.52], [6.19, 7.68, 32.66], [0.87, 15.27, 48.93], [5.53, 4.44, 48.95], [5.53, 4.44, 45.72], [0.86, 15.27, 45.72], [0.87, 15.27, 42.42], [5.53, 4.44, 42.42], [5.53, 4.44, 39.13], [0.87, 15.27, 39.13], [0.87, 15.28, 35.87], [5.51, 4.41, 35.91], [5.54, 4.44, 32.7], [0.8, 15.26, 32.72]], "largest_force_eV_per_A": 0.067}, "run_times": ["structure search with the learned potential PET-MAD and D3 (216 atoms): 322 s on 16 vCPUs (AMD EPYC).", "r²SCAN+rVV10 potentials and edges of a bulk crystal in our DFT code, 2 runs (2 atoms): 7 to 9 s each on 16 vCPUs (Intel Xeon).", "HSE06 band edges of a bulk crystal in our DFT code, 2 runs (2 atoms): 6 to 11 s each on 16 vCPUs (AMD EPYC, Intel Xeon).", "r²SCAN+rVV10 relaxation of a slab in our DFT code, 3 runs (72 to 216 atoms): 82 to 763 s each on 16 vCPUs (AMD EPYC, Intel Xeon).", "r²SCAN+rVV10 single point of a slab in our DFT code, 3 runs (72 to 216 atoms): 50 to 381 s each on 16 vCPUs (AMD EPYC)."]}